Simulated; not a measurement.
{"material": "amorphous Si₆₅Ta₃₅ oxide", "family": "silicate, aluminate and oxynitride glasses", "design": {"Al": 0, "Mg": 0, "Sr": 0, "La": 0, "Y": 0, "Sc": 0, "Ta": 35, "Ti": 0, "nitrogen": 0}, "nominal_atomic_percent": {"Si": 20.47, "Ta": 11.02, "O": 68.5}, "method": "One small cell of this glass, which a learned potential quenched from the melt. r²SCAN in the DFT code relaxed the atoms without spin, in a cell whose volume the potential had set, and HSE06 was run on the result. A gap lies between a cell's highest filled and lowest empty levels at Γ, so tail and defect states count. The formation energy is from the elements' crystals and O₂ and N₂ molecules, with no correction. The quench is many orders of magnitude faster than any real melt's, and the glass has no hydrogen or pores, so a deposited film may be denser or lighter. This composition may crystallise or unmix when it is really melted.", "check_against_measurements": "None of these values has been checked against measurements.", "atoms_in_the_cell": {"O": 57, "Si": 16, "Ta": 10}, "shows_crystalline_order": false, "formation_energy_ev_per_atom": -2.923, "r2scan_gap_ev": 3.947, "hse06_gap_ev": 5.074, "relaxation": {"converged": true, "steps": 8, "energy_change_ev": -0.26, "largest_force_left_ev_per_angstrom": 0.028}, "structure_from_the_learned_potential": {"cubic_cell_side_angstrom": 10.944, "positions_angstrom": {"O": [[2.858, 2.339, 2.469], [3.686, 9.648, 4.846], [0.294, 4.047, 0.688], [2.01, 4.468, 9.107], [0.498, 4.401, 3.37], [8.607, 0.23, 7.527], [6.37, 1.939, 8.861], [2.063, 10.922, 3.078], [3.066, 7.138, 4.558], [6.358, 1.7, 1.55], [0.295, 6.972, 5.116], [10.866, 8.305, 1.084], [7.192, 4.208, 1.111], [9.448, 4.896, 6.119], [5.157, 3.826, 2.553], [3.052, 4.706, 3.914], [2.609, 8.729, 1.048], [5.033, 3.189, 10.806], [6.385, 5.543, 6.482], [10.477, 4.509, 8.542], [7.542, 7.672, 0.123], [6.156, 9.715, 8.077], [0.913, 0.03, 7.973], [8.072, 7.412, 5.03], [1.242, 4.968, 6.386], [10.473, 0.801, 5.891], [2.132, 0.593, 5.647], [2.545, 9.522, 9.405], [1.032, 9.333, 4.672], [1.537, 6.572, 10.811], [9.929, 6.578, 10.157], [7.602, 4.836, 3.732], [0.429, 1.874, 2.158], [5.738, 6.849, 8.688], [1.567, 8.548, 7.104], [10.061, 9.136, 6.397], [2.141, 0.535, 0.538], [9.298, 3.298, 2.386], [8.492, 8.42, 2.583], [5.651, 8.18, 4.064], [10.51, 6.8, 7.57], [5.039, 1.37, 3.798], [6.732, 10.463, 2.91], [4.788, 7.678, 6.417], [8.337, 8.029, 8.583], [3.675, 3.059, 5.727], [4.485, 10.724, 1.66], [1.29, 2.498, 7.182], [4.463, 0.644, 9.981], [3.884, 2.73, 8.454], [5.044, 8.931, 10.519], [9.126, 5.829, 1.861], [1.467, 6.764, 2.461], [3.901, 5.358, 7.342], [7.588, 10.262, 10.199], [8.219, 10.294, 5.09], [10.889, 8.83, 9.162]], "Si": [[0.959, 1.015, 6.688], [5.897, 3.224, 1.235], [4.256, 8.13, 4.952], [9.365, 10.59, 6.198], [1.863, 1.134, 1.992], [10.909, 3.416, 2.199], [4.87, 2.133, 9.563], [0.484, 8.399, 5.876], [10.735, 5.235, 7.099], [2.264, 10.356, 4.551], [5.604, 0.578, 2.475], [8.269, 4.51, 2.266], [1.274, 9.462, 8.444], [9.856, 7.608, 8.84], [5.147, 6.354, 7.255], [1.438, 7.651, 1.102]], "Ta": [[7.356, 9.037, 3.944], [9.147, 7.49, 1.051], [6.543, 8.35, 9.531], [7.148, 0.199, 8.692], [0.592, 5.077, 10.096], [7.895, 5.655, 5.389], [3.543, 10.132, 0.042], [1.598, 5.9, 4.104], [3.962, 3.026, 3.805], [2.783, 3.773, 7.32]]}}, "structure_relaxed_by_dft": {"cubic_cell_side_angstrom": 10.944, "positions_angstrom": {"O": [[2.77, 2.361, 2.538], [3.755, 9.656, 4.735], [0.271, 4.075, 0.718], [2.035, 4.398, 9.229], [0.5, 4.426, 3.354], [8.698, 0.158, 7.532], [6.404, 1.904, 8.918], [2.017, 10.899, 3.052], [3.103, 7.166, 4.403], [6.352, 1.693, 1.596], [0.39, 6.914, 5.125], [10.818, 8.336, 1.056], [7.166, 4.205, 1.15], [9.404, 4.902, 6.211], [5.136, 3.801, 2.595], [3.031, 4.71, 3.887], [2.56, 8.777, 1.033], [5.044, 3.176, 10.843], [6.369, 5.625, 6.455], [10.446, 4.484, 8.637], [7.496, 7.695, 0.141], [6.144, 9.754, 8.057], [0.917, 10.902, 7.895], [8.165, 7.434, 5.06], [1.222, 4.905, 6.58], [10.525, 0.768, 5.841], [2.188, 0.582, 5.599], [2.515, 9.549, 9.422], [1.11, 9.278, 4.695], [1.49, 6.668, 10.677], [9.854, 6.627, 10.194], [7.608, 4.843, 3.771], [0.373, 1.867, 2.152], [5.7, 6.931, 8.65], [1.602, 8.461, 7.135], [10.131, 9.093, 6.376], [2.146, 0.592, 0.542], [9.283, 3.313, 2.408], [8.514, 8.458, 2.558], [5.739, 8.129, 4.075], [10.501, 6.77, 7.634], [4.959, 1.364, 3.79], [6.688, 10.461, 2.991], [4.713, 7.711, 6.379], [8.308, 8.047, 8.583], [3.645, 3.097, 5.753], [4.483, 10.728, 1.647], [1.366, 2.419, 7.202], [4.44, 0.653, 9.98], [3.943, 2.764, 8.471], [5.041, 8.963, 10.519], [9.097, 5.839, 1.871], [1.449, 6.738, 2.304], [3.906, 5.359, 7.344], [7.567, 10.238, 10.161], [8.282, 10.265, 5.094], [10.866, 8.834, 9.144]], "Si": [[1.01, 0.97, 6.646], [5.883, 3.209, 1.278], [4.291, 8.136, 4.872], [9.446, 10.549, 6.196], [1.816, 1.14, 2.003], [10.893, 3.422, 2.21], [4.908, 2.135, 9.585], [0.554, 8.343, 5.884], [10.699, 5.204, 7.195], [2.301, 10.335, 4.513], [5.571, 0.577, 2.499], [8.244, 4.515, 2.296], [1.274, 9.42, 8.431], [9.823, 7.626, 8.844], [5.102, 6.405, 7.239], [1.391, 7.707, 0.991]], "Ta": [[7.418, 9.042, 3.926], [9.121, 7.47, 1.002], [6.516, 8.408, 9.54], [7.194, 0.189, 8.652], [0.613, 5.067, 10.113], [7.904, 5.698, 5.416], [3.514, 10.176, 0.031], [1.638, 5.947, 3.957], [3.919, 3.017, 3.84], [2.78, 3.758, 7.352]]}}, "run_times": ["a learned potential's quench at 7 K/ps in LAMMPS, 4 melts to a run, 4 runs (400 atoms): 2,882 to 3,928 s each on 4 vCPUs (AMD EPYC, Intel Xeon).", "a learned potential's quench of 6 small cells in LAMMPS (76 atoms): 165 s on 4 vCPUs (Intel Xeon).", "r²SCAN relaxation, 6 runs (76 to 83 atoms): 30 to 50 s each on 16 vCPUs (AMD EPYC, Intel Xeon).", "r²SCAN single point, 6 runs (76 to 83 atoms): 4 to 9 s each on 16 vCPUs (AMD EPYC, Intel Xeon).", "HSE06 single point, 6 runs (76 to 83 atoms): 11 to 28 s each on 16 vCPUs (AMD EPYC, Intel Xeon)."]}